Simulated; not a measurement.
{"title": "Ordered monolayers of R–SO₃H (R = 1H,1H,2H,2H-perfluorodecyl) on bare MgO(100)", "method": "Plane-wave PAW DFT in VASP 6.6.1, at 0 K with no vibrations. rev-vdW-DF2 relaxed the structures, and r²SCAN+rVV10, optB88-vdW and BEEF-vdW are single points on those. The three vdW-DFs use VASP's recommended PAW datasets at 500 eV, and r²SCAN+rVV10 harder ones at 600 eV. The single points have real-space projectors, a dipole correction and on a metal a finer mesh of k-points than the relaxations. Smearing is Gaussian, of 0.15 eV on a metal and otherwise 0.03, and energies are extrapolated to none. At each density, rigid molecules with extended chains were packed from random starts, the learned potential PET-MAD-S with D3 relaxed and varied the best of those, and DFT relaxed the lowest few. The free molecule is the lowest of up to four conformers, with its chain extended. A second search on the potential began from the lowest arrangements of the heads and their protons that it had found with ethyl tails.", "known_errors": "This kind of calculation missed our marks against measured monolayers, each of which was compared at its measured density, or else at the one with the lowest energy per molecule. For 33 layers the change of work function was off by 0.5 to 0.6 eV (69 to 87%, by the functional), mostly too negative, which is about as poor as guessing one value. Only 8 of those were measured from a clean face, and there rev-vdW-DF2 was off by 0.4 eV (56%). The tilts of 22 were off by 23° (109%), mostly too large. The thicknesses of 13 were off by 18%, and the densities of 18 by 19%, both mostly too small. The energies are unchecked. A second, harder search of 55 random layers found a packing over 0.1 eV lower for 3 of them, by up to 0.3 eV (16%). It moved their changes of work function, which depend strongly on the packing, by about 0.14 eV (12%) on average, and by up to 1.6 eV. Finer k-points moved 16 layers' energies by at most 0.02 eV (0.3% on average). The layer is a perfect crystal with at most three molecules in its cell, on a flat face. So small a cell can space the heads unevenly, which overstates a layer's crowding. A real layer has disordered chains, domains and pinholes, and may rebuild the face, as thiolates do on Cu, Ag and Au by binding adatoms. The search started from the stated form of the head, with acidic protons free to move, so another form may be lower. No barrier to forming the layer, or to its falling apart, was calculated. The energies leave out the entropy that a gas loses on binding, and any solvent, so they don't by themselves say which density forms. ", "face": {"name": "bare MgO(100)", "made": "The slab was cut from the bulk crystal, with 3 planes, of which the lowest is held. Its back is bare and relaxed. It keeps the lattice constants of r²SCAN+rVV10, and was relaxed again in each layer's own cell."}, "molecule": {"formula": "C₁₀H₅F₁₇O₃S", "smiles": "OS(=O)(=O)CCC(F)(F)C(F)(F)C(F)(F)C(F)(F)C(F)(F)C(F)(F)C(F)(F)C(F)(F)F", "R": "1H,1H,2H,2H-perfluorodecyl"}, "equation": "R–SO₃H → RSO₃* + H*", "notation": "* marks what is on the face, and a negative energy is downhill from the clean face and the gas. The H* is on one of the face's anions. A tilt is from the face's normal, and the thickness runs from the clean face's highest atom to each molecule's highest, both other than H, and is averaged over the cell's molecules. The change of work function is that of the vacuum level over the face, against that under the slab. It leaves out band bending.", "layers": [{"molecules_per_nm²": 3.79, "area_per_molecule_Å²": 26.4, "molecules_in_the_cell": 2, "k_points": "3×2", "energy_of_the_equation_per_molecule_eV": {"rev-vdW-DF2": -2.77, "r²SCAN+rVV10": -3.25, "optB88-vdW": -3.47, "BEEF-vdW": -2.76}, "energy_per_area_in_rev-vdW-DF2_eV_per_nm²": -10.5, "change_of_work_function_eV": {"rev-vdW-DF2": 2.43, "r²SCAN+rVV10": 2.56, "optB88-vdW": 2.45, "BEEF-vdW": 2.57}, "tilt_of_each_tail_degrees": [26, 23], "thickness_Å": 15.7, "gauche_bonds_within_the_cell's_tails": 0, "each_molecule's_bonds_to_the_face_Å": ["O–Mg 2.07, O–Mg 2.23, O–Mg 2.31", "O–Mg 2.09, O–Mg 2.09"], "packings_relaxed_with_the_potential": 478, "DFT's_other_packings_above_it_eV_per_molecule": [0.1, 0.11]}, {"molecules_per_nm²": 3.25, "area_per_molecule_Å²": 30.8, "molecules_in_the_cell": 2, "k_points": "2×3", "energy_of_the_equation_per_molecule_eV": {"rev-vdW-DF2": -2.69, "r²SCAN+rVV10": -3.13, "optB88-vdW": -3.3, "BEEF-vdW": -2.71}, "energy_per_area_in_rev-vdW-DF2_eV_per_nm²": -8.7, "change_of_work_function_eV": {"rev-vdW-DF2": 1.64, "r²SCAN+rVV10": 1.73, "optB88-vdW": 1.65, "BEEF-vdW": 1.76}, "tilt_of_each_tail_degrees": [34, 35], "thickness_Å": 14.9, "gauche_bonds_within_the_cell's_tails": 0, "each_molecule's_bonds_to_the_face_Å": ["O–Mg 2.13, O–Mg 2.27, O–Mg 2.33", "O–Mg 2.13, O–Mg 2.22, O–Mg 2.39"], "packings_relaxed_with_the_potential": 450, "DFT's_other_packings_above_it_eV_per_molecule": [0.01, 0.01]}, {"molecules_per_nm²": 2.84, "area_per_molecule_Å²": 35.2, "molecules_in_the_cell": 1, "k_points": "3×3", "energy_of_the_equation_per_molecule_eV": {"rev-vdW-DF2": -2.71, "r²SCAN+rVV10": -3.08, "optB88-vdW": -3.26, "BEEF-vdW": -2.74}, "energy_per_area_in_rev-vdW-DF2_eV_per_nm²": -7.7, "change_of_work_function_eV": {"rev-vdW-DF2": 1.83, "r²SCAN+rVV10": 1.92, "optB88-vdW": 1.84, "BEEF-vdW": 1.94}, "tilt_of_each_tail_degrees": [39], "thickness_Å": 14.1, "gauche_bonds_within_the_cell's_tails": 0, "each_molecule's_bonds_to_the_face_Å": ["O–Mg 2.10, O–Mg 2.13"], "packings_relaxed_with_the_potential": 210, "DFT's_other_packings_above_it_eV_per_molecule": [0.0, 0.03, 0.05]}], "between_the_densities": {"molecules_per_nm²_with_the_lowest_energy_per_molecule": {"rev-vdW-DF2": 3.79, "r²SCAN+rVV10": 3.79, "optB88-vdW": 3.79, "BEEF-vdW": 3.79}, "one_density_is_within_0.05_eV_of_the_lowest_in_every_method": true, "energy_of_each_added_molecule_eV": {"from 2.84 to 3.25 per nm²": {"rev-vdW-DF2": -2.6, "r²SCAN+rVV10": -3.5, "optB88-vdW": -3.6, "BEEF-vdW": -2.5}, "from 3.25 to 3.79 per nm²": {"rev-vdW-DF2": -3.2, "r²SCAN+rVV10": -4.0, "optB88-vdW": -4.5, "BEEF-vdW": -3.1}}, "note": "An added molecule's energy is a small difference between two layers, which magnifies their errors several times."}, "structure_of_one_layer": {"molecules_per_nm²": 3.25, "cell_Å": [[-8.899, 2.966, 0.0], [-2.966, -5.933, 0.0], [0.0, 0.0, 42.0]], "atoms_Å": ["Mg -2.98 -2.97 1.04 held", "O -7.43 -1.49 1.00 held", "Mg -7.44 -1.49 3.13", "O -2.99 -3.02 3.21", "Mg -2.97 -2.82 5.42", "O -7.47 -1.48 5.12", "Mg -2.98 -0.01 1.04 held", "O -7.43 1.48 1.00 held", "Mg -7.43 1.47 3.15", "O -2.96 0.00 3.16", "Mg -3.09 -0.04 5.31", "O -7.39 1.48 5.22", "Mg -8.92 -0.01 1.04 held", "O -4.47 -1.49 1.00 held", "Mg -4.48 -1.50 3.16", "O -8.94 -0.01 3.14", "Mg -8.80 0.03 5.39", "O -4.51 -1.49 5.24", "Mg -0.02 -0.01 1.04 held", "O -4.47 1.48 1.00 held", "Mg -4.46 1.48 3.15", "O -0.01 0.05 3.21", "Mg -0.01 -0.16 5.39", "O -4.43 1.46 5.22", "Mg -5.95 -0.01 1.04 held", "O -1.50 -1.49 1.00 held", "Mg -1.50 -1.49 3.16", "O -5.94 -0.00 3.12", "Mg -5.96 -0.01 5.23", "O -1.50 -1.48 5.17", "Mg -8.92 -2.97 1.04 held", "O -4.47 -4.46 1.00 held", "Mg -4.47 -4.45 3.09", "O -8.95 -2.96 3.15", "Mg -8.84 -3.07 5.31", "O -4.42 -4.38 5.58", "Mg -5.95 -2.97 1.04 held", "O -10.40 -1.49 1.00 held", "Mg -10.39 -1.48 3.09", "O -5.93 -3.00 3.15", "Mg -6.04 -2.87 5.40", "O -10.46 -1.48 5.57", "O -8.85 -2.78 7.42", "S -7.79 -1.86 7.91", "O -6.43 -2.33 7.57", "O -8.09 -0.45 7.55", "C -7.92 -1.92 9.69", "C -7.00 -0.89 10.34", "C -7.47 -0.60 11.75", "F -8.74 -0.04 11.71", "F -7.58 -1.78 12.47", "C -6.54 0.35 12.55", "F -5.30 -0.23 12.56", "F -6.45 1.54 11.85", "C -6.96 0.67 14.03", "F -8.26 1.07 14.05", "F -6.85 -0.48 14.75", "C -6.09 1.80 14.70", "F -6.46 2.99 14.14", "F -4.77 1.57 14.43", "C -6.27 1.92 16.26", "F -5.85 0.76 16.84", "F -7.60 2.09 16.52", "C -5.48 3.11 16.92", "F -4.15 2.98 16.62", "F -5.93 4.28 16.39", "C -5.63 3.20 18.47", "F -5.24 2.03 19.05", "F -6.94 3.43 18.78", "C -4.79 4.34 19.15", "F -3.48 4.08 19.04", "F -5.06 5.55 18.61", "F -5.12 4.37 20.47", "H -8.98 -1.70 9.90", "H -7.70 -2.95 10.00", "H -5.96 -1.25 10.37", "H -7.02 0.06 9.78", "O -11.14 0.58 7.66", "S -10.71 1.97 7.93", "O -9.33 2.35 7.53", "O -11.70 2.97 7.42", "C -10.73 2.15 9.70", "C -10.24 3.53 10.12", "C -10.33 3.66 11.63", "F -11.65 3.65 12.03", "F -9.70 2.59 12.22", "C -9.68 4.95 12.21", "F -8.32 4.84 12.05", "F -10.10 6.03 11.48", "C -10.02 5.21 13.73", "F -11.22 5.86 13.79", "F -10.13 4.02 14.38", "C -8.94 6.08 14.47", "F -8.58 7.10 13.65", "F -7.86 5.29 14.72", "C -9.46 6.68 15.82", "F -10.22 5.76 16.47", "F -10.22 7.77 15.54", "C -8.30 7.12 16.79", "F -7.84 6.01 17.45", "F -7.29 7.65 16.05", "C -8.75 8.18 17.85", "F -9.98 7.84 18.34", "F -8.83 9.40 17.24", "C -7.79 8.33 19.07", "F -7.84 7.24 19.87", "F -6.52 8.51 18.65", "F -8.17 9.41 19.79", "H -11.77 1.96 10.02", "H -10.09 1.35 10.10", "H -9.19 3.67 9.81", "H -10.85 4.33 9.66", "H -4.61 -4.57 6.54", "H -10.29 -1.57 6.54"]}, "run_times": ["rev-vdW-DF2 relaxation of a molecule in VASP, with the learned potential PET-MAD-S choosing the steps, 3 runs (36 atoms): 554 to 1,291 s each on 32 vCPUs (AMD EPYC).", "single points of a molecule in VASP, in rev-vdW-DF2, optB88-vdW, BEEF-vdW (36 atoms): 1,272 s on 32 vCPUs (AMD EPYC).", "single points of a molecule in VASP, in r²SCAN+rVV10 (36 atoms): 409 s on 32 vCPUs (Intel Xeon).", "search over packings with the learned potential PET-MAD-S and D3, 12 runs (60 to 114 atoms): 408 to 1,072 s each on 32 vCPUs (AMD EPYC, Intel Xeon).", "rev-vdW-DF2 relaxation in VASP, with the learned potential PET-MAD-S choosing the steps, 10 runs (60 to 114 atoms): 264 to 1,484 s each on 32 vCPUs (AMD EPYC, Intel Xeon).", "rev-vdW-DF2 relaxation in VASP, with the learned potential PET-MAD-S choosing the steps, 7 runs (24 to 42 atoms): 191 to 559 s each on 16 vCPUs (AMD EPYC, Intel Xeon).", "single points in VASP, in rev-vdW-DF2, optB88-vdW, BEEF-vdW, 3 runs (60 to 114 atoms): 306 to 891 s each on 32 vCPUs (AMD EPYC, Intel Xeon).", "single points in VASP, in r²SCAN+rVV10, 6 runs (24 to 114 atoms): 189 to 2,057 s each on 32 vCPUs (AMD EPYC).", "single points in VASP, in rev-vdW-DF2, with spin, 3 runs (60 to 114 atoms): 315 to 946 s each on 32 vCPUs (AMD EPYC).", "single points in VASP, in rev-vdW-DF2, optB88-vdW, BEEF-vdW, 3 runs (24 to 42 atoms): 293 to 588 s each on 16 vCPUs (AMD EPYC).", "search over packings with the learned potential PET-MAD-S and D3, 6 runs (36 to 60 atoms): 105 to 253 s each on 16 vCPUs (AMD EPYC, Intel Xeon)."]}